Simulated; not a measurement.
{"formula": "K2Ir(IO3)6", "space_group": "R-3", "property": "orbital make-up of the electronic states", "method": {"name": "r²SCAN, with Löwdin's projections of the states", "program": "our DFT code", "known_error": "In our tests on 61 crystals, our DFT code and VASP agreed within 0.05 eV on a centre and 1 point on a share nine times in ten, but another choice of orbitals often changes a share by 10 to 60% of itself, and typically moves a centre by 0.1 eV, or by 0.3 for an early metal's d and 0.7 for a metal's p."}, "notes": ["Our DFT code projects the states on free atoms' orbitals, made orthogonal by Löwdin's method, and our own script averages over energy, so counts and shares are approximate.", "A shell's centre is the mean energy of the middle 80% of its filled states, over all its element's atoms, and its marks are the means around their 10% and 90% points. Its count includes its share of the bonds, so a formally empty shell has one too.", "What a shell has below the lowest energy that is counted, as in the 2s bands of N, O and F, is left out, so its count can be short.", "Energies are from the valence-band top, and states are counted down to −12 eV, or −17 for K 3p. A shell may have gaps between its marks, so its centre is a mean and needn't be a level. Weight in a distant band can pull a mark far out, and the centre too.", "The shares of the highest filled and the lowest empty state are means over any states that are degenerate with them. Those within 0.3 eV can differ, since a flatter band nearby can outweigh that state.", "The rest of the states lies in shells that aren't named, such as most elements' outer s, or in no orbital, as between the atoms. Most metals' empty p shells aren't projected on, so their neighbours' counts and shares take in part of that weight.", "These states are calculated without spin–orbit coupling, which would split I 5p and Ir 5d.", "The remaining notes are on the crystal's structure and ground state.", "With spin–orbit coupling a gap in r²SCAN is usually too narrow, so it needn't be nearer the real one than the gap without.", "The magnetic orders were compared without spin–orbit coupling, which is strong on Ir, and can change which is lowest.", "r²SCAN can choose the wrong magnetic order, or give one to a crystal that really has none."], "caution": "The crystal's structure or ground state is in some doubt; see the notes after the results.", "values": {"filled_shells": {"K 3p": {"electrons_per_atom": 6.0, "centre_eV": -11.91, "lower_mark_eV": -12.1, "upper_mark_eV": -11.7}, "Ir 5d": {"electrons_per_atom": 6.6, "centre_eV": -3.18, "lower_mark_eV": -7.2, "upper_mark_eV": -0.1}, "I 5p": {"electrons_per_atom": 2.2, "centre_eV": -5.94, "lower_mark_eV": -7.6, "upper_mark_eV": -2.8}, "O 2p": {"electrons_per_atom": 4.8, "centre_eV": -3.36, "lower_mark_eV": -6.7, "upper_mark_eV": -1.6}}, "shares_within_0.3_eV_of_the_valence_band_top_percent": {"Ir 5d": 51, "O 2p": 39, "I 5p": 6, "the rest": 4}, "shares_within_0.3_eV_of_the_conduction_band_bottom_percent": {"Ir 5d": 61, "O 2p": 34, "I 5p": 2, "the rest": 3}, "shares_of_the_highest_filled_state_percent": {"Ir 5d": 51, "O 2p": 40, "I 5p": 5, "the rest": 4}, "shares_of_the_lowest_empty_state_percent": {"Ir 5d": 61, "O 2p": 34, "I 5p": 2, "the rest": 3}}, "structure": {"cell": {"a": 11.248, "c": 11.377}, "sites": [["K", "6c", 0, 0, 0.3255], ["Ir", "3a", 0, 0, 0], ["I", "18f", 0.0177, 0.4093, 0.7748], ["O", "18f", 0.0556, 0.5728, 0.3608], ["O", "18f", 0.0677, 0.5404, 0.1187], ["O", "18f", 0.0912, 0.164, 0.1039]], "relaxed_in": "r²SCAN", "starting_structure": "a guess, made by putting other elements into another crystal's structure, and relaxing or resizing it with learned potentials"}, "ground_state": {"method": "r²SCAN", "program": "our DFT code", "energy_above_hull_meV_per_atom": 0, "magnetic_order": "antiferromagnetic"}, "notes_on_the_results": {"notes": ["The highest energy at which K 3p holds most of the states is −11.63 eV, with no empty range between that and the next filled states.", "The remaining notes are on the crystal's structure and ground state.", "The spins lie 7.5 Å or more apart and hardly couple, so they would be paramagnetic at all but the lowest temperatures.", "The ground state's band edges weren't searched for again with spin–orbit coupling, so its gap with that may be too wide.", "Without a U, the gap in r²SCAN of a compound with moments on an open d shell can be several times too narrow.", "Spin–orbit coupling takes the ground state's largest spin moment from 0.48 to 0.33 μB."]}, "run_times": {"this_property": ["Our DFT code, r²SCAN single point with density of states (54 atoms, 4×4×4 k-mesh, 7×7×7 k-mesh for the density of states, spin-polarised): 9.2 min on 16 vCPUs (Intel Xeon)."]}}